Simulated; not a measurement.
{"material": "R-3m NaLuS₂(0001) on Fm-3m CdO(100)", "family": "junctions of semiconductors and insulators", "design": {"substrate": "CdO", "film": "NaLuS2", "fit": 1}, "method": "One abrupt interface between two stoichiometric slabs in vacuum, at 0 K, with the film strained to the substrate. Indices are on the axes of each space group's standard setting. Each crystal was relaxed beforehand in r²SCAN+rVV10 in VASP. The learned potential PET-MAD ranked its faces and endings, and with D3 chose the arrangement, and but for magnetic metals and some other magnets set the film's thinning and inner displacements and each slab's far face, which DFT holds as they are. r²SCAN+rVV10 in our DFT code (PAW, 480 eV, dipole correction) relaxed up to 6 Å on each side of the interface, and the same atoms of each slab alone, for up to three pairs of endings. The values are those of the pair with the highest work of separation less the cost of its two cuts, which is the potential's less what the bare slabs gain in DFT. Band edges are those of the unstrained bulk crystals in HSE06, plus any spin–orbit shift from r²SCAN in VASP, lined up by the atoms' potentials in each slab's middle, and followed to the interface along any field there.", "check_against_measurements": {"summary": "The valence offsets were compared with published measurements on 103 pairs, whatever face was measured, and the conduction offsets on 40, many of them derived from measured gaps. They were 0.91 and 0.93 eV off (root mean square). Half of the valence offsets were within 0.38 eV, but 19 missed by over 1 eV, and the worst by 3.9 eV. Sorted afterwards, those with a face that is said to be made neutral by a partly filled plane, or with a warning of a field, did no better than predicting no change, and those with a gap of over 6 eV were about 1.2 eV off. The work and the dipole are unchecked. About a fifth of the library was added after this comparison: most of its magnets, ordered alloys and semimetals, every crystal of over 24 atoms, and those with Pr, Nd or a noble gas.", "properties": {"valence offset": {"bar": "missed, with a mean error in a change of 0.92 eV, against a bar of 0.35 and 1.76 for predicting no change", "least_change_taken_as_resolved": "0.95 eV"}, "conduction offset": {"bar": "missed, with a mean error in a change of 0.70 eV, against a bar of 0.35 and 1.42 for predicting no change", "least_change_taken_as_resolved": "0.95 eV"}}}, "known_limit": "Where our DFT code holds a lanthanide's 4f shell in the core, it uses pslibrary's PAW files with an added f projector. That projector was set by agreement with VASP, so a repeat in VASP isn't wholly independent. Our DFT code often warns that a k-mesh, which is shifted off Γ, lacks the crystal's symmetry. For 107 bulk crystals with that warning, the HSE06 gaps were within 0.1 eV of VASP's. Its effect on the slabs is untested.", "warnings": ["The 4f electrons of Lu are held in the core, as for a trivalent atom, by pslibrary's PAW files with an added f projector that was set by agreement with VASP.", "Nothing tests how far the two crystals would react in time, or whether this interface could be grown. Other faces, endings or oxygen contents can give very different values."], "caution": "Some of these results are doubtful; see the notes after them.", "substrate": {"formula": "CdO", "space_group": "Fm-3m", "lattice_lengths_A": [4.706, 4.706, 4.706], "face": "(100)", "cells_in_the_ending": 1, "outer_planes_before_relaxing": "CdO, CdO at 2.4 Å", "on_the_relaxed_bare_face": "each element's outermost atom lies at a depth of 0.0 Å for O and 0.0 Å for Cd", "hse06_gap_eV": 0.88, "r2scan_rvv10_gap_without_spin_orbit_coupling_eV": 0.06, "spin_orbit_coupling_included": true, "bare_ionisation_energy_eV": 5.72, "bare_electron_affinity_eV": 4.84}, "film": {"formula": "NaLuS2", "space_group": "R-3m", "lattice_lengths_A": [3.865, 3.865, 19.616], "face": "(0001)", "cells_in_the_ending": 2, "outer_planes_before_relaxing": "Na, S₂ at 1.8 Å", "on_the_relaxed_bare_face": "each element's outermost atom lies at a depth of 0.0 Å for Na, 1.4 Å for S and 2.9 Å for Lu", "note": "The lattice lengths are the unstrained crystal's, and the bare levels the strained film's.", "hse06_gap_eV": 3.25, "r2scan_rvv10_gap_without_spin_orbit_coupling_eV": 2.73, "spin_orbit_coupling_included": true, "bare_ionisation_energy_eV": 3.42, "bare_electron_affinity_eV": 0.17}, "fit": "6 cells of NaLuS₂(0001) on 7 of CdO(100), with [1-210] along [01-3], in 77.5 Å² and 212 atoms; the film is strained by +4.2% and −4.2% in the plane and +0.3% along its normal", "values": {"valence_offset_eV": 0.75, "conduction_offset_eV": 3.11, "work_of_separation_J_per_m2": 0.6, "shortest_distance_across_A": 2.2, "interface_dipole_eV": -1.55, "alignment": "staggered (type II), with the lower conduction edge in CdO and the higher valence edge in NaLuS₂"}, "standard_errors": {"valence_offset_eV": 0.2, "conduction_offset_eV": 0.2, "interface_dipole_eV": 0.2}, "definitions": {"valence_offset_eV": "The film's valence edge less the substrate's.", "conduction_offset_eV": "The film's conduction edge less the substrate's.", "work_of_separation_J_per_m2": "The energy to part the interface into two relaxed slabs, with the film still strained.", "shortest_distance_across_A": "The shortest distance between an atom of the substrate and one of the film.", "interface_dipole_eV": "How far joining raises the film's levels against the substrate's, from where a common vacuum level puts them.", "standard_errors": "Rough allowances for tied endings, a field in a slab, charge in r²SCAN's bands or a semimetal's gap on the k-mesh. They aren't statistical, and leave out the method's own error."}, "search": ["the learned potential PET-MAD, with D3's dispersion, relaxed 32 placings, and has a work of separation of 0.71 J/m² for this one", "CdO ends, before relaxing and in one cell of its face, in CdO, CdO at 2.4 Å", "NaLuS₂(0001) is made neutral by a partly filled outer plane, and ends, before relaxing and in 2 cells of its face, in Na, S₂ at 1.8 Å"], "other_endings": [], "bonding": "shortest distance across 2.20 Å (Na–O, the film's atom first); contacts within 1.17 times their covalent radii and 0.7 Å of both atoms' shortest: Na–O 3.9 per nm² at 2.20–2.31 Å, Na–Cd 5.2 per nm² at 2.85–2.99 Å", "structure": {"cell_A": [[3.327, 6.655, 0.0], [-9.982, 3.327, 0.0], [0.0, 0.0, 56.0]], "symbols": "Cd O Cd O Cd O Cd O Cd O Cd O Cd O Cd O Cd O Cd O Cd O Cd O Cd O Cd O Cd O Cd O Cd O Cd O Cd O Cd O Cd O Cd O Cd O Cd O Cd O Cd O Cd O Cd O Cd O Cd O Cd O Cd O Cd O Cd O Cd O Cd O Cd O Cd O Cd O Cd O Cd O Cd O Cd O Cd O Cd O Cd O Cd O Cd O Cd O Cd O Cd O Cd O Cd O Cd O Cd O Cd O Cd O Cd O Cd O Cd O Cd O Cd O Cd O Cd O Cd O Cd O Cd O Cd O Cd O Cd O Na S S Lu Lu S S Na Na S S Lu Lu S S Na Na S S Lu Lu S S Na Na S S Lu Lu S S Na Na S S Lu Lu S S Na Na S S Lu Lu S S Na Na S S Lu Lu S S Na Na S S Lu Lu S S Na Na S S Lu Lu S S Na", "substrate_atoms": 140, "positions_from_the_learned_potential_A": [[-4.99, 4.99, 6.91], [-6.66, 3.33, 6.9], [-6.66, 3.33, 9.24], [-5.0, 4.99, 9.25], [-4.99, 4.99, 11.58], [-6.65, 3.33, 11.58], [-6.65, 3.33, 13.93], [-4.99, 4.99, 13.93], [-4.99, 4.99, 16.28], [-6.65, 3.33, 16.28], [-6.65, 3.33, 18.63], [-4.99, 4.99, 18.63], [-4.99, 4.99, 20.99], [-6.65, 3.33, 20.99], [-6.65, 3.33, 23.34], [-4.99, 4.99, 23.34], [-5.0, 4.99, 25.67], [-6.66, 3.32, 25.71], [-6.62, 3.37, 28.05], [-4.97, 5.01, 28.03], [-4.99, 8.32, 6.91], [-6.66, 6.65, 6.9], [-6.66, 6.65, 9.24], [-5.0, 8.32, 9.25], [-4.99, 8.32, 11.58], [-6.65, 6.65, 11.58], [-6.65, 6.65, 13.93], [-4.99, 8.32, 13.93], [-4.99, 8.32, 16.28], [-6.65, 6.65, 16.28], [-6.65, 6.65, 18.63], [-4.99, 8.32, 18.63], [-4.99, 8.32, 20.99], [-6.65, 6.65, 20.99], [-6.65, 6.65, 23.34], [-4.99, 8.32, 23.34], [-4.98, 8.31, 25.66], [-6.65, 6.67, 25.71], [-6.71, 6.61, 28.05], [-4.97, 8.32, 28.06], [-1.66, 4.99, 6.91], [-3.33, 3.33, 6.9], [-3.33, 3.33, 9.24], [-1.67, 4.99, 9.25], [-1.66, 4.99, 11.58], [-3.33, 3.33, 11.58], [-3.33, 3.33, 13.93], [-1.66, 4.99, 13.93], [-1.66, 4.99, 16.28], [-3.33, 3.33, 16.28], [-3.33, 3.33, 18.63], [-1.66, 4.99, 18.63], [-1.66, 4.99, 20.99], [-3.33, 3.33, 20.99], [-3.33, 3.33, 23.34], [-1.66, 4.99, 23.34], [-1.66, 5.0, 25.68], [-3.31, 3.33, 25.68], [-3.38, 3.26, 27.94], [-1.72, 4.97, 28.11], [-1.66, 8.32, 6.91], [-3.33, 6.65, 6.9], [-3.33, 6.65, 9.24], [-1.67, 8.32, 9.25], [-1.66, 8.32, 11.58], [-3.33, 6.65, 11.58], [-3.33, 6.65, 13.93], [-1.66, 8.32, 13.93], [-1.66, 8.32, 16.28], [-3.33, 6.65, 16.28], [-3.33, 6.65, 18.63], [-1.66, 8.32, 18.63], [-1.66, 8.32, 20.99], [-3.33, 6.65, 20.99], [-3.33, 6.65, 23.34], [-1.66, 8.32, 23.34], [-1.66, 8.31, 25.65], [-3.32, 6.65, 25.66], [-3.32, 6.68, 27.93], [-1.67, 8.31, 27.98], [-8.32, 4.99, 6.91], [-6.66, 9.98, 6.9], [3.32, 6.65, 9.24], [-8.32, 4.99, 9.25], [-8.32, 4.99, 11.58], [0.0, 0.0, 11.58], [0.0, 0.0, 13.93], [-8.32, 4.99, 13.93], [-8.32, 4.99, 16.28], [0.0, 0.0, 16.28], [0.0, 0.0, 18.63], [-8.32, 4.99, 18.63], [-8.32, 4.99, 20.99], [0.0, 0.0, 20.99], [0.0, 0.0, 23.34], [-8.32, 4.99, 23.34], [-8.31, 5.0, 25.66], [-9.98, 3.33, 25.65], [-6.62, 9.94, 27.89], [-8.36, 4.97, 28.02], [1.66, 4.99, 6.91], [-0.0, 3.33, 6.9], [-0.0, 3.33, 9.24], [1.66, 4.99, 9.25], [1.66, 4.99, 11.58], [-0.0, 3.33, 11.58], [-0.0, 3.33, 13.93], [1.66, 4.99, 13.93], [1.66, 4.99, 16.28], [-0.0, 3.33, 16.28], [-0.0, 3.33, 18.63], [1.66, 4.99, 18.63], [1.66, 4.99, 20.99], [-0.0, 3.33, 20.99], [-0.0, 3.33, 23.34], [1.66, 4.99, 23.34], [1.65, 4.99, 25.66], [-0.02, 3.33, 25.7], [0.03, 3.39, 27.99], [1.68, 5.01, 28.0], [-1.66, 1.66, 6.91], [-0.0, 6.65, 6.9], [-0.0, 6.65, 9.24], [-1.67, 1.66, 9.25], [-1.66, 1.66, 11.58], [-0.0, 6.65, 11.58], [-0.0, 6.65, 13.93], [-1.66, 1.66, 13.93], [-1.66, 1.66, 16.28], [-0.0, 6.65, 16.28], [-0.0, 6.65, 18.63], [-1.66, 1.66, 18.63], [-1.66, 1.66, 20.99], [-0.0, 6.65, 20.99], [-0.0, 6.65, 23.34], [-1.66, 1.66, 23.34], [-1.66, 1.66, 25.68], [0.0, 6.66, 25.74], [0.01, 6.66, 28.1], [-1.61, 1.68, 28.11], [-5.34, 8.08, 49.1], [-6.76, 2.54, 47.69], [2.66, 5.84, 47.72], [-7.12, 6.95, 46.21], [-8.75, 3.65, 46.21], [-5.23, 8.07, 44.73], [-6.87, 4.75, 44.72], [2.75, 5.86, 42.94], [-6.68, 2.53, 42.94], [-8.73, 3.64, 41.14], [-7.07, 6.96, 41.14], [-6.86, 4.75, 39.66], [-5.2, 8.08, 39.66], [2.78, 5.86, 38.18], [-6.65, 2.53, 38.18], [-7.05, 6.97, 36.39], [-8.71, 3.64, 36.39], [-5.15, 8.08, 34.61], [-6.82, 4.75, 34.64], [-6.58, 2.56, 33.12], [2.8, 5.84, 33.11], [-6.95, 6.95, 31.65], [-8.62, 3.67, 31.67], [-5.01, 8.12, 30.26], [-0.9, 1.42, 49.1], [1.0, 2.54, 47.69], [-2.89, 2.51, 47.72], [0.64, 6.95, 46.21], [-0.99, 3.65, 46.21], [-0.79, 1.42, 44.73], [0.89, 4.75, 44.72], [-2.79, 2.53, 42.94], [1.09, 2.53, 42.94], [-0.97, 3.64, 41.14], [0.69, 6.96, 41.14], [0.9, 4.75, 39.66], [-0.76, 1.42, 39.66], [-2.77, 2.53, 38.18], [1.11, 2.53, 38.18], [0.72, 6.97, 36.39], [-0.95, 3.64, 36.39], [-0.72, 1.41, 34.63], [0.95, 4.75, 34.66], [1.18, 2.53, 33.15], [-2.75, 2.52, 33.13], [0.77, 6.94, 31.69], [-0.8, 3.65, 31.73], [-0.74, 1.47, 30.24], [-3.12, 4.75, 49.1], [-1.22, 5.87, 47.69], [-5.11, 5.84, 47.72], [-4.9, 3.62, 46.21], [-3.21, 6.98, 46.21], [-3.01, 4.74, 44.73], [-1.33, 8.07, 44.72], [-5.01, 5.86, 42.94], [-1.13, 5.86, 42.94], [-3.19, 6.96, 41.14], [-4.85, 3.64, 41.14], [-1.31, 8.08, 39.66], [-2.98, 4.75, 39.66], [-4.99, 5.86, 38.18], [-1.11, 5.86, 38.18], [-4.83, 3.64, 36.39], [-3.16, 6.97, 36.39], [-2.95, 4.75, 34.64], [-1.29, 8.09, 34.66], [-1.05, 5.87, 33.19], [-4.95, 5.85, 33.1], [-4.69, 3.64, 31.65], [-3.03, 7.0, 31.68], [-2.6, 4.85, 30.23]], "relaxed_positions_A": [[-4.99, 4.99, 6.91], [-6.66, 3.33, 6.9], [-6.66, 3.33, 9.24], [-5.0, 4.99, 9.25], [-4.99, 4.99, 11.58], [-6.65, 3.33, 11.58], [-6.65, 3.33, 13.93], [-4.99, 4.99, 13.93], [-4.99, 4.99, 16.28], [-6.65, 3.33, 16.28], [-6.65, 3.33, 18.63], [-4.99, 4.99, 18.63], [-4.99, 4.99, 20.99], [-6.65, 3.33, 20.99], [-6.65, 3.33, 23.34], [-4.99, 4.99, 23.34], [-5.01, 5.0, 25.68], [-6.66, 3.32, 25.7], [-6.62, 3.37, 28.07], [-4.97, 5.02, 28.01], [-4.99, 8.32, 6.91], [-6.66, 6.65, 6.9], [-6.66, 6.65, 9.24], [-5.0, 8.32, 9.25], [-4.99, 8.32, 11.58], [-6.65, 6.65, 11.58], [-6.65, 6.65, 13.93], [-4.99, 8.32, 13.93], [-4.99, 8.32, 16.28], [-6.65, 6.65, 16.28], [-6.65, 6.65, 18.63], [-4.99, 8.32, 18.63], [-4.99, 8.32, 20.99], [-6.65, 6.65, 20.99], [-6.65, 6.65, 23.34], [-4.99, 8.32, 23.34], [-4.99, 8.31, 25.67], [-6.66, 6.67, 25.71], [-6.73, 6.6, 28.12], [-4.97, 8.32, 28.03], [-1.66, 4.99, 6.91], [-3.33, 3.33, 6.9], [-3.33, 3.33, 9.24], [-1.67, 4.99, 9.25], [-1.66, 4.99, 11.58], [-3.33, 3.33, 11.58], [-3.33, 3.33, 13.93], [-1.66, 4.99, 13.93], [-1.66, 4.99, 16.28], [-3.33, 3.33, 16.28], [-3.33, 3.33, 18.63], [-1.66, 4.99, 18.63], [-1.66, 4.99, 20.99], [-3.33, 3.33, 20.99], [-3.33, 3.33, 23.34], [-1.66, 4.99, 23.34], [-1.65, 5.0, 25.7], [-3.31, 3.33, 25.66], [-3.38, 3.25, 27.94], [-1.73, 4.97, 28.08], [-1.66, 8.32, 6.91], [-3.33, 6.65, 6.9], [-3.33, 6.65, 9.24], [-1.67, 8.32, 9.25], [-1.66, 8.32, 11.58], [-3.33, 6.65, 11.58], [-3.33, 6.65, 13.93], [-1.66, 8.32, 13.93], [-1.66, 8.32, 16.28], [-3.33, 6.65, 16.28], [-3.33, 6.65, 18.63], [-1.66, 8.32, 18.63], [-1.66, 8.32, 20.99], [-3.33, 6.65, 20.99], [-3.33, 6.65, 23.34], [-1.66, 8.32, 23.34], [-1.66, 8.31, 25.66], [-3.33, 6.65, 25.65], [-3.32, 6.69, 27.94], [-1.66, 8.3, 27.97], [-8.32, 4.99, 6.91], [-6.66, 9.98, 6.9], [3.32, 6.65, 9.24], [-8.32, 4.99, 9.25], [-8.32, 4.99, 11.58], [0.0, 0.0, 11.58], [0.0, 0.0, 13.93], [-8.32, 4.99, 13.93], [-8.32, 4.99, 16.28], [0.0, 0.0, 16.28], [0.0, 0.0, 18.63], [-8.32, 4.99, 18.63], [-8.32, 4.99, 20.99], [0.0, 0.0, 20.99], [0.0, 0.0, 23.34], [-8.32, 4.99, 23.34], [-8.31, 5.0, 25.68], [-9.98, 3.33, 25.64], [-6.63, 9.93, 27.89], [-8.37, 4.97, 28.0], [1.66, 4.99, 6.91], [-0.0, 3.33, 6.9], [-0.0, 3.33, 9.24], [1.66, 4.99, 9.25], [1.66, 4.99, 11.58], [0.0, 3.33, 11.58], [0.0, 3.33, 13.93], [1.66, 4.99, 13.93], [1.66, 4.99, 16.28], [0.0, 3.33, 16.28], [0.0, 3.33, 18.63], [1.66, 4.99, 18.63], [1.66, 4.99, 20.99], [0.0, 3.33, 20.99], [0.0, 3.33, 23.34], [1.66, 4.99, 23.34], [1.65, 4.99, 25.67], [-0.02, 3.33, 25.68], [0.02, 3.4, 28.0], [1.67, 5.01, 27.99], [-1.66, 1.66, 6.91], [-0.0, 6.65, 6.9], [-0.0, 6.65, 9.24], [-1.67, 1.66, 9.25], [-1.66, 1.66, 11.58], [0.0, 6.65, 11.58], [0.0, 6.65, 13.93], [-1.66, 1.66, 13.93], [-1.66, 1.66, 16.28], [0.0, 6.65, 16.28], [0.0, 6.65, 18.63], [-1.66, 1.66, 18.63], [-1.66, 1.66, 20.99], [0.0, 6.65, 20.99], [0.0, 6.65, 23.34], [-1.66, 1.66, 23.34], [-1.67, 1.65, 25.69], [0.0, 6.65, 25.73], [0.02, 6.66, 28.19], [-1.61, 1.68, 28.07], [-5.32, 8.08, 49.02], [-6.75, 2.54, 47.61], [2.67, 5.84, 47.65], [-7.11, 6.95, 46.13], [-8.74, 3.65, 46.14], [-5.21, 8.07, 44.65], [-6.86, 4.75, 44.64], [2.77, 5.86, 42.87], [-6.66, 2.53, 42.87], [-8.72, 3.63, 41.07], [-7.06, 6.96, 41.07], [-6.85, 4.75, 39.59], [-5.18, 8.07, 39.59], [2.79, 5.86, 38.11], [-6.64, 2.53, 38.11], [-7.03, 6.96, 36.31], [-8.69, 3.64, 36.31], [-5.16, 8.08, 34.48], [-6.81, 4.76, 34.52], [-6.57, 2.56, 33.04], [2.81, 5.84, 32.99], [-6.95, 6.94, 31.5], [-8.6, 3.69, 31.56], [-4.99, 8.13, 30.22], [-0.88, 1.42, 49.02], [1.02, 2.54, 47.61], [-2.87, 2.51, 47.65], [0.66, 6.95, 46.13], [-0.98, 3.65, 46.14], [-0.78, 1.41, 44.65], [0.91, 4.75, 44.64], [-2.78, 2.53, 42.87], [1.1, 2.53, 42.87], [-0.96, 3.63, 41.07], [0.71, 6.96, 41.07], [0.92, 4.75, 39.59], [-0.75, 1.42, 39.59], [-2.76, 2.53, 38.11], [1.13, 2.53, 38.11], [0.73, 6.96, 36.31], [-0.93, 3.64, 36.31], [-0.73, 1.41, 34.49], [0.96, 4.75, 34.53], [1.19, 2.54, 33.05], [-2.74, 2.52, 33.01], [0.76, 6.93, 31.53], [-0.78, 3.66, 31.61], [-0.71, 1.48, 30.19], [-3.1, 4.75, 49.02], [-1.2, 5.86, 47.61], [-5.09, 5.84, 47.65], [-4.89, 3.62, 46.13], [-3.19, 6.97, 46.14], [-2.99, 4.74, 44.65], [-1.31, 8.07, 44.64], [-5.0, 5.86, 42.87], [-1.12, 5.86, 42.87], [-3.17, 6.96, 41.07], [-4.84, 3.63, 41.07], [-1.3, 8.07, 39.59], [-2.96, 4.75, 39.59], [-4.97, 5.86, 38.11], [-1.09, 5.86, 38.11], [-4.81, 3.64, 36.31], [-3.15, 6.96, 36.31], [-2.95, 4.74, 34.51], [-1.28, 8.09, 34.53], [-1.04, 5.87, 33.09], [-4.94, 5.85, 32.99], [-4.7, 3.63, 31.53], [-3.02, 7.01, 31.57], [-2.64, 4.84, 30.2]], "largest_force_eV_per_A": 0.027}, "notes_on_the_results": {"warnings": ["r²SCAN all but closes CdO's gap, so its edges are less sure.", "NaLuS₂'s bare levels, and so the dipole, are those of its partly filled plane, and may be far from a real surface's. So may the line-up, where the crystals hardly bond.", "In r²SCAN's narrower gaps the two crystals' bands overlap, so charge that passes between them may make the offsets too small."]}, "run_times": ["structure search with the learned potential PET-MAD and D3 (212 atoms): 274 s on 16 vCPUs (AMD EPYC).", "r²SCAN+rVV10 potentials and edges of a bulk crystal in our DFT code (2 atoms): 6 s on 16 vCPUs (AMD EPYC).", "HSE06 band edges of a bulk crystal in our DFT code (2 atoms): 5 s on 16 vCPUs (AMD EPYC).", "r²SCAN+rVV10 potentials and edges of a bulk crystal in our DFT code (4 atoms): 4 s on 16 vCPUs (AMD EPYC).", "HSE06 band edges of a bulk crystal in our DFT code (4 atoms): 17 s on 16 vCPUs (AMD EPYC).", "r²SCAN+rVV10 relaxation of a slab in our DFT code, 2 runs (72 to 212 atoms): 100 to 5,115 s each on 16 vCPUs (AMD EPYC).", "r²SCAN+rVV10 single point of a slab in our DFT code, 2 runs (72 to 212 atoms): 168 to 5,504 s each on 16 vCPUs (AMD EPYC, Intel Xeon).", "r²SCAN+rVV10 relaxation of a slab in our DFT code (140 atoms): 249 s on 16 vCPUs (Intel Xeon).", "r²SCAN+rVV10 single point of a slab in our DFT code (140 atoms): 165 s on 16 vCPUs (AMD EPYC)."]}